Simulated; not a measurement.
{"property": "energy of slip along a plane", "host": "NiGa", "host_structure": "B2", "slip": "slip by 1/2[1 1 -1] on (1 1 2)", "series": ["The slip by 1/2[1 1 -1] on (1 1 2) in B2 crystals", "Slip in B2 NiGa"], "definition": "It's the generalised stacking-fault energy: the excess over the perfect crystal, for each unit of area, as the crystal above a plane slips on that below. Its highest value is the unstable fault energy, and isn't a dislocation's Peierls barrier. On the straight path the atoms and the cell relax only along the normal. No atom relaxes along the vector, and the plane keeps its smallest cell, so a lower route may exist.", "method": "r²SCAN, with plane waves and PAW, in a leaning periodic cell of 38 atoms with no vacuum, and one slip plane in its 22 Å. The learned potential PET-MAD mapped 99 shifts, up to 0.9 Å to either side of the straight path. It found no route over 4% lower, and r²SCAN's top fell by under 2% when it was shaken and freed sideways. The plane waves faded out smoothly about a cutoff of 480 eV, with Gaussian smearing of 0.2 eV, and energies are taken to zero width. It was relaxed on 8×7×1 k-points, and its energy is on 14×11×2 (generalised). The DFT code's search for lower electronic states ran on each final structure, on the coarser mesh, and included magnetic ones. PBEsol, RPBE and LDA repeated the highest points and the end as single points on r²SCAN's structures, at 360, 360 and 360 eV. The structures were scaled by 0.999 for PBEsol, 1.024 for RPBE and 0.987 for LDA, which brings the pure host to that functional's own volume. There is no spin–orbit coupling, and no vibration or temperature. Neighbours are listed out to 3.04 Å, or to 1.22 times the nearest one's distance if that is more.", "known_errors": "The energy of slip hasn't been checked against measurements. Cells half as long again moved six curves' tops by 0.3% on average. A search on a wider grid, with about four times the points, found no lower unbroken path for any of 20 curves drawn at random.", "geometry_r2SCAN": {"vector_in_the_printed_cells_ang": [0.0, -2.492, 0.0], "its_length_ang": 2.492, "gap_between_the_atomic_planes_ang": 1.175}, "straight_path": {"highest_energy_mJ_per_m2": {"r2SCAN": 725, "PBEsol": 690, "RPBE": 567, "LDA": 735}, "agreement": "The methods agree on the sign. They span 168, or 25% of their mean size.", "its_share_of_the_vector": 1.0, "remark": "The straight path is highest at its end, so no barrier holds the fault there. Before that it peaks near 0.5 of the vector, at about 561 mJ/m² in r²SCAN, and dips.", "steepest_slope_r2SCAN_GPa": 6.53, "curve_r2SCAN": {"share_of_the_vector": [0.1, 0.2, 0.3, 0.4, 0.5, 0.6, 0.7, 0.8, 0.9, 1.0], "energy_mJ_per_m2": [60.2, 204, 362, 493, 561, 557, 556, 597, 671, 725], "restoring_stress_GPa": [4.65, 6.53, 5.91, 3.98, 0.76, -0.58, 0.64, 2.52, 2.96, 1.11], "expansion_along_the_normal_ang": [-0.02, 0.03, 0.1, 0.18, 0.24, 0.26, 0.26, 0.25, 0.22, 0.18], "shortest_distance_across_the_plane_ang": ["Ga–Ni 2.44", "Ga–Ni 2.43", "Ga–Ni 2.45", "Ni–Ga 2.48", "Ni–Ga 2.52", "Ni–Ga 2.57", "Ni–Ni 2.61", "Ni–Ni 2.61", "Ni–Ni 2.62", "Ni–Ni 2.59"]}, "at_the_highest_point_r2SCAN": {"on_the_coarser_mesh_mJ_per_m2": 718, "nearest_inequivalent_atoms": [{"element": "Ni", "height_ang": -1.81, "neighbours_ang": "2 Ga at 2.458, 3 Ga at 2.492, 2 Ga at 2.498, 1 Ni at 2.650, 2 Ni at 2.866, 2 Ni at 2.884, 1 Ni at 2.910", "bader_charge_e": -0.31}, {"element": "Ga", "height_ang": -1.81, "neighbours_ang": "2 Ni at 2.482, 2 Ni at 2.492, 2 Ni at 2.497, 1 Ni at 2.524, 1 Ga at 2.700, 2 Ga at 2.850, 1 Ga at 2.874, 2 Ga at 2.880, 1 Ni at 3.021", "bader_charge_e": 0.3}, {"element": "Ga", "height_ang": -0.71, "neighbours_ang": "1 Ni at 2.437, 2 Ni at 2.458, 2 Ni at 2.493, 2 Ga at 2.640, 1 Ga at 2.700, 1 Ga at 2.827, 2 Ga at 2.850, 2 Ni at 2.985", "bader_charge_e": 0.22}, {"element": "Ni", "height_ang": -0.66, "neighbours_ang": "1 Ga at 2.477, 2 Ga at 2.482, 2 Ga at 2.493, 2 Ni at 2.590, 1 Ni at 2.650, 3 Ni at 2.867, 2 Ga at 2.985, 1 Ga at 3.021", "bader_charge_e": -0.24}, {"element": "Ga", "height_ang": 0.75, "neighbours_ang": "1 Ni at 2.437, 2 Ni at 2.458, 2 Ni at 2.493, 2 Ga at 2.640, 1 Ga at 2.700, 1 Ga at 2.827, 2 Ga at 2.850, 2 Ni at 2.985", "bader_charge_e": 0.22}, {"element": "Ni", "height_ang": 1.86, "neighbours_ang": "2 Ga at 2.458, 3 Ga at 2.492, 2 Ga at 2.498, 1 Ni at 2.650, 2 Ni at 2.866, 2 Ni at 2.884, 1 Ni at 2.910", "bader_charge_e": -0.31}], "cell_ang": [[4.07, 0.0, 0.0], [0.0, 4.984, 0.0], [-2.035, 0.831, 22.5]], "atoms_ang": ["Ni 2.035 3.323 0.496", "Ga 2.035 0.831 0.495", "Ni 0.000 1.661 1.674", "Ga 0.000 4.154 1.668", "Ni 2.035 4.984 2.847", "Ga 2.035 2.492 2.847", "Ni 0.000 3.323 4.022", "Ga 0.000 0.831 4.018", "Ni 2.035 1.661 5.201", "Ga 2.035 4.154 5.197", "Ni 0.000 4.984 6.348", "Ga 0.000 2.492 6.386", "Ni 2.035 3.323 7.546", "Ga 2.035 0.831 7.549", "Ni 0.000 1.661 8.737", "Ga 0.000 4.154 8.731", "Ni 2.035 4.984 9.883", "Ga 2.035 2.492 9.837", "Ni 0.000 0.831 11.253", "Ga 0.000 3.323 11.300", "Ni 2.035 4.154 12.400", "Ga 2.035 1.661 12.406", "Ni 0.000 2.492 13.591", "Ga 0.000 4.984 13.587", "Ni 2.035 0.831 14.789", "Ga 2.035 3.323 14.751", "Ni 0.000 4.154 15.936", "Ga 0.000 1.661 15.940", "Ni 2.035 2.492 17.115", "Ga 2.035 4.984 17.119", "Ni 0.000 0.831 18.290", "Ga 0.000 3.323 18.290", "Ni 2.035 4.154 19.463", "Ga 2.035 1.661 19.469", "Ni 0.000 2.492 20.640", "Ga 0.000 4.984 20.642", "Ni 2.035 0.831 21.818", "Ga 2.035 3.323 21.818"]}}, "straight_path's_end": "It still bears a restoring stress of +1.1 GPa in r²SCAN, so it isn't at a minimum, and its energy would fall if it relaxed along the vector.", "energy_at_the_straight_path's_end_mJ_per_m2": {"r2SCAN": 725, "PBEsol": 690, "RPBE": 567, "LDA": 735}, "perfect_crystal_r2SCAN": {"space_group": "Pm-3m (221)", "unstrained_cell_to_which_the_indices_refer": {"a_ang": 2.878, "b_ang": 2.878, "c_ang": 2.878, "alpha": 90.0, "beta": 90.0, "gamma": 90.0}, "bulk_modulus_at_fixed_shape_and_sites_GPa": 177, "atoms": [{"element": "Ni", "neighbours_ang": "8 Ga at 2.492, 6 Ni at 2.878", "bader_charge_e": -0.34}, {"element": "Ga", "neighbours_ang": "8 Ni at 2.492, 6 Ga at 2.878", "bader_charge_e": 0.34}]}, "run_times": ["r²SCAN relaxation of the perfect crystal, in the DFT code (2 atoms): 16 s on 8 vCPUs (AMD EPYC).", "a search of paths of slip on the learned potential PET-MAD (22 atoms): 29 s on 16 vCPUs (AMD EPYC).", "r²SCAN single points of the perfect crystal, in the DFT code (38 atoms): 998 s on 8 vCPUs (Intel Xeon).", "r²SCAN relaxations and single points along a slip, in the DFT code, 11 runs (38 atoms): 373 to 1,505 s each on 16 vCPUs (AMD EPYC, AMD EPYC 9755, Intel Xeon, Intel Xeon 6975P-C, Intel Xeon Platinum 8488C).", "PBEsol search for the perfect crystal's volume, in the DFT code (2 atoms): 13 s on 8 vCPUs (Intel Xeon).", "PBEsol single points on r²SCAN's structures, in the DFT code (38 atoms): 1,109 s on 16 vCPUs (Intel Xeon).", "RPBE search for the perfect crystal's volume, in the DFT code (2 atoms): 22 s on 8 vCPUs (Intel Xeon).", "RPBE single points on r²SCAN's structures, in the DFT code (38 atoms): 414 s on 16 vCPUs (AMD EPYC).", "LDA search for the perfect crystal's volume, in the DFT code (2 atoms): 14 s on 8 vCPUs (Intel Xeon).", "LDA single points on r²SCAN's structures, in the DFT code (38 atoms): 1,029 s on 16 vCPUs (Intel Xeon)."]}